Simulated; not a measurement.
{"formula": "Cs4RbAt5", "space_group": "Immm", "property": "relaxed structure and formation energy", "method": {"name": "r²SCAN+rVV10", "program": "our DFT code", "known_error": "On compounds with a large volume per atom in our tests, it missed measured formation enthalpies by 0.06 eV per atom and volumes by 1.7% on average."}, "notes": ["A learned potential took the relaxation's first steps, and DFT finished it. No distortion of lower symmetry was looked for, except any that an order of spins or orbitals brings, so the crystal may be unstable against one.", "The values with spin–orbit coupling rest on a further run, with no atom moved. All the others leave it out. In our tests on six compounds, our DFT code and VASP differed by 0.01 eV per atom on average in the coupling's effect on the formation energy.", "The hull is built from a list of measured and predicted phases of these elements, in the same method. Most of those were relaxed by a learned potential and then loosely by DFT, which in a few left the potential's cell as it was.", "A label such as Cs1 counts that element's sites, in the structure's order.", "The formation energy is relative to bcc Cs, bcc Rb and solid At₂ (a calculated form, as the solid has never been made).", "Our list of phases has no other structure of this formula, so none was compared.", "Nearly all the compounds of At from which the hull is built are copies of like elements' compounds, so a missing competing phase is likelier than usual.", "Spin–orbit coupling, left out unless a result names it, is strong in At. In our r²SCAN tests it raised four astatides' formation energies by 0.2 eV per At atom, lowered KAtF₄'s by as much, and narrowed the astatides' gaps by up to 0.9 eV.", "Astatine has no stable isotope, so this crystal is radioactive.", "The gap in r²SCAN+rVV10 is typically 20 to 30% too narrow, by our tests.", "With spin–orbit coupling a gap in r²SCAN+rVV10 is usually too narrow, so it needn't be nearer the real one than the gap without."], "values": {"formation_energy_eV_per_atom": -1.558, "energy_above_hull_meV_per_atom": 36, "band_gap_eV": 3.62, "gap_is_direct": true, "least_direct_gap_eV": 3.62, "density_g_per_cm3": 4.73, "volume_Å3_per_atom": 58.47, "magnetic_order": "none", "formation_energy_with_spin_orbit_eV_per_atom": -1.449, "band_gap_with_spin_orbit_eV": 2.81, "least_direct_gap_with_spin_orbit_eV": 2.81, "dimensions_of_bonding": 3, "is_polar": false, "nearest_neighbours_Å": {"Rb–At": 3.77, "Cs–At": 3.88}, "neighbours": {"Cs1": "6 At (2 at 3.89, 2 at 3.91 and 2 at 3.93 Å) [CsAt₆ octahedron]", "Cs2": "6 At (2 at 3.88, 2 at 3.89 and 2 at 3.92 Å) [CsAt₆ octahedron]", "Rb": "6 At (4 at 3.77 and 2 at 3.89 Å) [RbAt₆ octahedron, angles 87 to 93°]", "At1": "4 Cs at 3.88 Å and 2 Rb at 3.89 Å", "At2": "2 Rb at 3.77 Å and 4 Cs (2 at 3.89 and 2 at 3.93 Å)", "At3": "6 Cs (2 at 3.89, 2 at 3.91 and 2 at 3.92 Å)"}, "lowest_mixture_of_other_formulas": [{"formula": "CsAt", "space_group": "Pm-3m", "share_of_atoms": 0.8, "formation_energy_eV_per_atom": -1.614, "structure_is_by_analogy": true}, {"formula": "RbAt", "space_group": "Pm-3m", "share_of_atoms": 0.2, "formation_energy_eV_per_atom": -1.516, "structure_is_by_analogy": true}], "energy_above_that_mixture_meV_per_atom": 36}, "structure": {"cell": {"a": 5.477, "b": 7.771, "c": 27.474}, "sites": [["Cs", "4i", 0, 0, 0.1966], ["Cs", "4i", 0, 0, 0.3999], ["Rb", "2a", 0, 0, 0], ["At", "2d", 0.5, 0, 0.5], ["At", "4j", 0.5, 0, 0.0941], ["At", "4j", 0.5, 0, 0.2981]], "relaxed_in": "r²SCAN+rVV10", "before_relaxation": {"source": "a guess, made by putting other elements into another crystal's structure, with its cell estimated from like compounds, by learned potentials and a fit to DFT's volumes", "space_group": "Immm", "cell": {"a": 5.551, "b": 7.873, "c": 27.823}, "sites": [["Cs", "4i", 0, 0, 0.1925], ["Cs", "4i", 0, 0, 0.3967], ["Rb", "2a", 0, 0, 0], ["At", "2d", 0.5, 0, 0.5], ["At", "4j", 0.5, 0, 0.0895], ["At", "4j", 0.5, 0, 0.2927]]}}, "notes_on_the_results": {"notes": ["The relaxed crystal is itself among the listed phases, one built by analogy with a form of Cs₄RbI₅.", "No moments survive from a start with parallel spins.", "The band gap is direct, at Γ."]}, "run_times": {"relaxation_and_ground_state": ["The learned potential PET-MAD, first guess at the structure, which DFT may not use (10 atoms): 18 s on 4 vCPUs (AMD EPYC).", "Our DFT code, r²SCAN+rVV10 single point, 2 runs (10 atoms, 15 k-points): 35 s and 1.8 min (spin-polarised) on 4 vCPUs (Intel Xeon).", "Our DFT code, r²SCAN+rVV10 relaxation (10 atoms, 15 k-points, 18 steps): 14 min on 4 vCPUs (Intel Xeon).", "Our DFT code, r²SCAN+rVV10 relaxation (10 atoms, 80 k-points, 2 steps): 20 s on 16 vCPUs (AMD EPYC).", "Our DFT code, r²SCAN+rVV10 single point with band energies (10 atoms, 15 k-points, bands at 38 k-points): 11 s on 16 vCPUs (AMD EPYC).", "Our DFT code, r²SCAN+rVV10 single point with band energies (10 atoms, 15 k-points, bands at 4 k-points): 40 s on 4 vCPUs (Intel Xeon).", "Our DFT code, r²SCAN+rVV10+SOC single point with band energies, 2 runs (10 atoms, 15 k-points): 89 s (bands at 7 k-points) and 13 min (with a search for the band edges over many further k-points) on 16 vCPUs (Intel Xeon).", "Together these used 5.2 vCPU-hours."]}}